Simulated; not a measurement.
{"formula": "La2Ru3IrGe4", "space_group": "P-4m2", "property": "Bader charges", "method": {"name": "r²SCAN, with Bader's analysis of the density", "program": "our DFT code", "known_error": "In our tests on over 100 crystals, our DFT code's and VASP's mean charges of an element differed by 0.01 e in the median, and by about 0.3 e at most, in perchlorates, where our DFT code's match a calculation with all the electrons."}, "notes": ["Sites are numbered by element in the order of the structure's list, and are given only where an element's atoms differ by 0.05 e or more.", "A Bader charge is not an oxidation state: in a salt it's usually smaller, and in an alloy it also counts how the atoms share the space.", "Our own script averages the atoms' charges, and gives any maximum of the density on a bond between two like atoms of a non-metal or metalloid to those atoms.", "Electrons between the atoms, as in an electride, count as an atom's unless the density has a maximum there.", "The values leave out spin–orbit coupling."], "values": {"mean_charges_e": {"La": 1.61, "Ru": -0.56, "Ir": -1.03, "Ge": -0.13}, "charges_of_unlike_sites_e": {"Ru1": -0.6, "Ru2": -0.6, "Ru3": -0.47, "Ge1": -0.05, "Ge2": -0.21}, "mean_basin_volumes_Å3": {"La": 21.1, "Ru": 18.8, "Ir": 21.6, "Ge": 17.0}}, "structure": {"cell": {"a": 4.281, "c": 10.26}, "sites": [["La", "2g", 0, 0.5, 0.2465], ["Ru", "1a", 0, 0, 0], ["Ru", "1b", 0.5, 0.5, 0], ["Ru", "1c", 0.5, 0.5, 0.5], ["Ir", "1d", 0, 0, 0.5], ["Ge", "2g", 0, 0.5, 0.6179], ["Ge", "2g", 0, 0.5, 0.8873]], "relaxed_in": "r²SCAN", "starting_structure": "a guess, made by putting other elements into another crystal's structure, and relaxing or resizing it with learned potentials"}, "ground_state": {"method": "r²SCAN", "program": "our DFT code", "energy_above_hull_meV_per_atom": 0, "magnetic_order": "none"}, "run_times": {"this_property": ["Our DFT code, r²SCAN single point with Bader charges (10 atoms, 486 k-points): 63 s on 4 vCPUs (AMD EPYC)."]}}